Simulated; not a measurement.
{"material": "P6₃/mcm Hf₅Al₃N(10-10) on Cc Cu₂SnS₃(010)", "family": "metals on semiconductors and insulators", "design": {"substrate": "Cu2SnS3", "film": "Hf5Al3N", "fit": 1}, "method": "One abrupt interface between two stoichiometric slabs in vacuum, at 0 K, with the film strained to the substrate. Indices are on the axes of each space group's standard setting. Each crystal was relaxed beforehand in r²SCAN+rVV10 in VASP. The learned potential PET-MAD ranked its faces and endings, and with D3 chose the arrangement, and but for magnetic metals and some other magnets set the film's thinning and inner displacements and each slab's far face, which DFT holds as they are. r²SCAN+rVV10 in our DFT code (PAW, 480 eV, dipole correction) relaxed up to 6 Å on each side of the interface, and the same atoms of each slab alone, for up to three pairs of endings. The values are those of the pair with the highest work of separation less the cost of its two cuts, which is the potential's less what the bare slabs gain in DFT. Band edges are those of the unstrained bulk crystals in HSE06, plus any spin–orbit shift from r²SCAN in VASP, lined up by the atoms' potentials in each slab's middle, and followed to the interface along any field there.", "check_against_measurements": {"summary": "The barriers were compared with published measurements on 249 pairs, whatever face was measured and with a pair's two barriers related by its measured gap, and were 0.45 eV off for electrons and 0.53 for holes (root mean square), with the largest misses on wide gaps. Their differences between two substrates under one metal beat predicting none, though for electrons only narrowly without the gaps of over 5 eV, but those between two metals on one substrate didn't: they were 0.44 eV off against 0.38, though 70% of those measured at 0.2 eV or more had the right sign. The works were compared with those of 62 pairs, mostly from liquid drops on ceramics or glass and then raised by 28% (the median by which the solid metals' calculated surface energies exceed their liquids' measured surface tensions), and were 0.76 J/m² too high on average, most of all on nitrides, SiC and diamond, and their differences were worse than predicting none (1.04 against 0.54 J/m²). The dipole is unchecked. Where two metals' barriers were calculated to differ by 0.65 eV or more, the measured difference was typically a third of that, so a ranking of metals is the calculation's, and may not hold in real contacts. The 25 electron barriers that were calculated at 0.6 eV or less, with 1.5 eV or more for holes, were 0.5 eV too low on average. About a fifth of the library was added after this comparison: most of its magnets, ordered alloys and semimetals, every crystal of over 24 atoms, and those with Pr, Nd or a noble gas. Eleven electron barriers with those metals, seven of them Cr's, were then 0.77 eV off, or 0.43 without Cr on BN, which was 2.2 eV too low. Three more were stopped unfinished.", "properties": {"electron barrier": {"bar": "missed, with an error in a change of substrate of 0.63 eV, against a bar of 0.40 and 1.31 for predicting no change", "least_change_taken_as_resolved": "0.65 eV"}, "hole barrier": {"bar": "missed, with an error in a change of substrate of 0.80 eV, against a bar of 0.40 and 1.71 for predicting no change", "least_change_taken_as_resolved": "0.8 eV"}}, "failed": {"a barrier's change between two metals on one substrate": "an error of 0.44 eV, against a bar of 0.40 and 0.38 for predicting no change", "work of separation": "an error in a change of 1.04 J/m², against a bar of 0.45 and 0.54 for predicting no change"}}, "known_limit": "Against measurements of liquid metals on crystals with a gap, this method's works of separation did worse than predicting no change. They are those of ideal, clean faces, and can be many times the measured ones, above all on diamond, SiC and nitrides. Our DFT code often warns that a k-mesh, which is shifted off Γ, lacks the crystal's symmetry. For 107 bulk crystals with that warning, the HSE06 gaps were within 0.1 eV of VASP's. Its effect on the slabs is untested.", "warnings": ["Nothing tests how far the two crystals would react in time, or whether this interface could be grown. Other faces, endings or oxygen contents can give very different values."], "caution": "Some of these results are doubtful; see the notes after them.", "substrate": {"formula": "Cu2SnS3", "space_group": "Cc", "lattice_lengths_A": [6.613, 11.466, 6.634], "face": "(010)", "cells_in_the_ending": 1, "outer_planes_before_relaxing": "CuSnS₂, Cu₂S₂ at 1.9 Å", "on_the_relaxed_bare_face": "each element's outermost atom lies at a depth of 0.0 Å for S, 0.7 Å for Cu and 0.8 Å for Sn", "hse06_gap_eV": 0.6, "r2scan_rvv10_gap_without_spin_orbit_coupling_eV": 0.04, "spin_orbit_coupling_included": true, "bare_ionisation_energy_eV": 5.6, "bare_electron_affinity_eV": 5.0}, "film": {"formula": "Hf5Al3N", "space_group": "P6_3/mcm", "lattice_lengths_A": [8.031, 8.031, 5.629], "face": "(10-10)", "cells_in_the_ending": 1, "outer_planes_before_relaxing": "Al₂, Hf₂ at 0.5 Å, Hf₂ at 1.2 Å, Hf₂Al₂N₂ at 2.8 Å", "on_the_relaxed_bare_face": "each element's outermost atom lies at a depth of 0.0 Å for Al, 0.6 Å for Hf and 3.0 Å for N", "note": "The lattice lengths are the unstrained crystal's, and the bare levels the strained film's.", "bare_work_function_eV": 4.58}, "fit": "2 cells of Hf₅Al₃N(10-10) on 2 of Cu₂SnS₃(010), with [1-210] along [101], in 82.7 Å² and 168 atoms; the film is strained by −3.8% and −4.9% in the plane and +3.3% along its normal", "values": {"electron_barrier_eV": -0.23, "hole_barrier_eV": 0.83, "work_of_separation_J_per_m2": 2.29, "shortest_distance_across_A": 2.25, "interface_dipole_eV": -0.19}, "standard_errors": {"work_of_separation_J_per_m2": 0.01, "electron_barrier_eV": 0.3, "hole_barrier_eV": 0.3, "interface_dipole_eV": 0.37, "shortest_distance_across_A": 0.03}, "definitions": {"electron_barrier_eV": "The substrate's conduction edge less the Fermi level.", "hole_barrier_eV": "The Fermi level less the substrate's valence edge.", "work_of_separation_J_per_m2": "The energy to part the interface into two relaxed slabs, with the film still strained.", "shortest_distance_across_A": "The shortest distance between an atom of the substrate and one of the film.", "interface_dipole_eV": "How far joining raises the film's levels against the substrate's, from where a common vacuum level puts them.", "standard_errors": "Rough allowances for tied endings, a field in a slab, charge in r²SCAN's bands or a semimetal's gap on the k-mesh. They aren't statistical, and leave out the method's own error."}, "search": ["the learned potential PET-MAD, with D3's dispersion, relaxed 32 placings of 2 pairs of endings, and has a work of separation of 2.60 J/m² for this one", "Cu₂SnS₃ ends, before relaxing and in one cell of its face, in CuSnS₂, Cu₂S₂ at 1.9 Å", "Hf₅Al₃N ends, before relaxing and in one cell of its face, in Al₂, Hf₂ at 0.5 Å, Hf₂ at 1.2 Å, Hf₂Al₂N₂ at 2.8 Å"], "other_endings": ["in the same DFT with Cu₂SnS₃ ending in CuS, CuSnS₂ at 2.0 Å (the cut goes through a plane of Cu₂S₂, and leaves it partly filled, with CuS), which ranks 0.04 J/m² behind: electron barrier 0.16 eV, hole barrier 0.45 eV, dipole −0.77 eV and work of separation 2.27 J/m², with a bare ionisation energy of 5.80 eV for Cu₂SnS₃ and Al–S nearest across (its joined cell's furthest atom, of S, moved 5.08 Å; less sure, for charge in r²SCAN's own bands, a rearranged joined cell and the start of a reaction or of mixing)", "another pair of endings ties with the first, in this ranking or in the potential's alone, so its values could have come first"], "bonding": "shortest distance across 2.25 Å (Al–S, the film's atom first); contacts within 1.17 times their covalent radii and 0.7 Å of both atoms' shortest: Al–S 3.6 per nm² at 2.25–2.55 Å, Al–Cu 3.6 per nm² at 2.48–2.66 Å, Hf–S 12.1 per nm² at 2.50–2.92 Å, Hf–Cu 6.0 per nm² at 2.63–3.14 Å, Hf–Sn 4.8 per nm² at 2.77–3.25 Å, Al–Sn 2.4 per nm² at 2.85–2.99 Å", "structure": {"cell_A": [[-4.388, 6.25, 0.0], [-8.837, -6.25, 0.0], [0.0, 0.0, 50.4]], "symbols": "Cu S S Sn S Cu Cu S Sn S S Cu Cu S S Sn S Cu Cu S Sn S S Cu Cu S S Sn S Cu Cu S Sn S S Cu Cu S S Sn S Cu Cu S Sn S S Cu Cu S S Sn S Cu Cu S Sn S S Cu Cu S S Sn S Cu Cu S Sn S S Cu Cu S S Sn S Cu Cu S Sn S S Cu Cu S S Sn S Cu Cu S Sn S S Cu Al Al Hf Hf Hf Hf Hf Hf Al Al N N Hf Hf Hf Hf Al Al Al Al Hf Hf Hf Hf Hf Hf Al Al N N Hf Hf Hf Hf Al Al Al Al Hf Hf Hf Hf Hf Hf Al Al N N Hf Hf Hf Hf Al Al Al Al Hf Hf Hf Hf Hf Hf Al Al N N Hf Hf Hf Hf Al Al", "substrate_atoms": 96, "positions_from_the_learned_potential_A": [[-8.49, -5.97, 7.86], [-8.68, -3.86, 7.18], [-10.97, -0.59, 7.13], [-10.73, -2.85, 7.8], [-7.78, -0.8, 9.1], [-5.5, 3.14, 9.13], [-3.36, -0.04, 9.12], [-3.37, 2.29, 9.33], [-13.15, -0.06, 11.01], [-8.86, -3.8, 11.05], [-10.86, -0.77, 11.12], [-11.06, -3.06, 11.11], [-3.33, 0.07, 13.01], [-3.13, 2.35, 13.05], [-7.75, -0.66, 13.11], [-5.42, 3.09, 13.15], [-11.05, -0.79, 14.81], [-10.98, -3.07, 14.93], [-6.56, 0.06, 14.96], [-8.86, -3.91, 15.07], [-9.84, -0.04, 16.74], [-3.33, 2.46, 16.78], [-7.55, -0.77, 16.84], [-7.75, -3.05, 16.87], [-8.86, -6.18, 18.74], [-8.66, -3.9, 18.78], [-11.05, -0.66, 18.84], [-10.95, -3.16, 18.88], [-7.75, -0.79, 20.55], [-5.45, 3.18, 20.66], [-3.25, 0.06, 20.69], [-3.33, 2.34, 20.81], [-13.14, -0.04, 22.47], [-8.86, -3.79, 22.51], [-10.85, -0.77, 22.57], [-11.05, -3.05, 22.61], [-3.23, 0.14, 24.38], [-3.15, 2.37, 24.52], [-7.8, -0.62, 24.58], [-5.46, 3.04, 24.7], [-11.01, -0.66, 26.43], [-10.79, -2.79, 26.0], [-6.38, 0.34, 26.04], [-8.91, -3.91, 26.37], [-10.81, -0.09, 28.84], [-2.23, 1.98, 29.34], [-6.69, -1.2, 29.34], [-8.1, -3.66, 28.37], [-6.26, 0.28, 7.86], [-6.45, 2.39, 7.18], [-4.36, -0.59, 7.13], [-4.12, -2.85, 7.8], [-1.16, -0.8, 9.1], [-7.73, -3.11, 9.13], [-9.97, -0.04, 9.12], [-9.98, 2.29, 9.33], [-6.54, -0.06, 11.01], [-6.63, 2.45, 11.05], [-4.25, -0.77, 11.12], [-4.45, -3.06, 11.11], [-9.94, 0.07, 13.01], [-9.74, 2.35, 13.05], [-1.13, -0.66, 13.11], [-7.64, -3.16, 13.15], [-4.44, -0.79, 14.81], [-4.37, -3.07, 14.93], [-8.78, -6.19, 14.96], [-6.64, 2.34, 15.07], [-3.22, -0.04, 16.74], [-5.55, -3.79, 16.78], [-5.32, 5.48, 16.84], [-5.52, 3.2, 16.87], [-6.64, 0.07, 18.74], [-6.44, 2.35, 18.78], [-4.44, -0.66, 18.84], [-8.72, 3.09, 18.88], [-1.14, -0.79, 20.55], [-7.67, -3.07, 20.66], [-9.87, 0.06, 20.69], [-5.55, -3.91, 20.81], [-6.53, -0.04, 22.47], [-6.63, 2.46, 22.51], [-4.24, -0.77, 22.57], [-4.44, -3.05, 22.61], [-9.98, 0.04, 24.5], [-9.68, 2.28, 24.51], [-1.14, -0.69, 24.57], [-7.54, -3.13, 24.54], [-4.54, -0.89, 25.92], [-8.66, 3.09, 26.35], [-8.76, -6.18, 26.29], [-6.54, 2.39, 26.86], [-3.73, -0.64, 28.1], [-9.51, 2.48, 28.48], [-5.02, 5.62, 28.46], [-6.53, 3.26, 29.07], [-6.46, -1.64, 43.27], [-7.03, 3.88, 43.27], [-4.54, 2.69, 42.68], [-6.74, 1.12, 42.68], [-3.97, -0.46, 41.82], [-5.12, -3.53, 41.82], [-6.65, -1.36, 40.23], [-6.83, 3.61, 40.23], [-8.24, 0.9, 40.27], [-5.24, 1.34, 40.27], [-2.34, -0.44, 40.25], [-4.55, -2.0, 40.25], [-5.13, -3.52, 38.62], [-3.96, -0.47, 38.62], [-4.54, 2.69, 37.9], [-6.74, 1.12, 37.91], [-6.98, 3.8, 37.36], [-6.51, -1.56, 37.36], [-8.7, 1.57, 35.98], [-4.78, 0.68, 35.98], [-2.34, -0.44, 35.44], [-4.55, -2.0, 35.43], [-6.17, 2.66, 34.74], [-7.32, -0.41, 34.75], [-8.87, 1.78, 33.09], [-4.63, 0.48, 33.05], [-6.03, -2.23, 33.04], [-3.06, -1.74, 33.05], [-4.53, 2.69, 33.18], [-6.75, 1.13, 33.19], [-7.31, -0.42, 31.63], [-6.18, 2.67, 31.64], [-2.38, -0.39, 30.56], [-4.54, -2.0, 30.6], [-5.0, 0.89, 30.12], [-8.41, 1.52, 30.22], [-2.04, 1.49, 43.27], [-11.45, 0.75, 43.27], [-8.96, -0.44, 42.68], [-11.16, -2.01, 42.68], [-8.39, -3.59, 41.82], [-0.7, -0.41, 41.82], [-2.23, 1.77, 40.23], [-11.25, 0.48, 40.23], [-3.83, 4.03, 40.27], [-9.66, -1.78, 40.27], [-6.76, -3.56, 40.25], [-8.97, -5.13, 40.25], [-0.71, -0.4, 38.62], [-8.38, -3.6, 38.62], [-8.95, -0.44, 37.9], [-11.16, -2.0, 37.91], [-11.4, 0.68, 37.36], [-2.09, 1.57, 37.36], [-4.28, 4.69, 35.98], [-9.2, -2.45, 35.98], [-6.76, -3.56, 35.44], [-8.97, -5.13, 35.43], [-10.58, -0.47, 34.73], [-2.89, 2.71, 34.74], [-4.43, 4.9, 33.1], [-9.04, -2.66, 33.07], [-1.59, 0.89, 33.02], [-7.49, -4.92, 33.03], [-8.96, -0.44, 33.16], [-11.16, -2.0, 33.17], [-2.89, 2.71, 31.63], [-10.57, -0.5, 31.6], [-6.72, -3.59, 30.6], [-8.91, -5.21, 30.49], [-9.29, -2.41, 30.15], [-4.34, 4.42, 30.25]], "relaxed_positions_A": [[-8.49, -5.97, 7.86], [-8.68, -3.86, 7.18], [-10.97, -0.59, 7.13], [-10.73, -2.85, 7.8], [-7.78, -0.8, 9.1], [-5.5, 3.14, 9.13], [-3.36, -0.04, 9.12], [-3.37, 2.29, 9.33], [-13.15, -0.06, 11.01], [-8.86, -3.8, 11.05], [-10.86, -0.77, 11.12], [-11.06, -3.06, 11.11], [-3.33, 0.07, 13.01], [-3.13, 2.35, 13.05], [-7.75, -0.66, 13.11], [-5.42, 3.09, 13.15], [-11.05, -0.79, 14.81], [-10.98, -3.07, 14.93], [-6.56, 0.06, 14.96], [-8.86, -3.91, 15.07], [-9.84, -0.04, 16.74], [-3.33, 2.46, 16.78], [-7.55, -0.77, 16.84], [-7.75, -3.05, 16.87], [-8.86, -6.18, 18.74], [-8.66, -3.9, 18.78], [-11.05, -0.66, 18.84], [-10.95, -3.16, 18.88], [-7.75, -0.79, 20.55], [-5.45, 3.18, 20.66], [-3.25, 0.06, 20.69], [-3.33, 2.34, 20.81], [-13.14, -0.04, 22.47], [-8.86, -3.79, 22.51], [-10.85, -0.77, 22.57], [-11.05, -3.05, 22.61], [-3.27, 0.15, 24.4], [-3.15, 2.39, 24.52], [-7.79, -0.65, 24.58], [-5.49, 3.08, 24.74], [-11.05, -0.63, 26.44], [-10.79, -2.75, 25.99], [-6.39, 0.26, 26.1], [-8.89, -3.81, 26.49], [-10.66, -0.18, 28.84], [-2.15, 2.03, 29.37], [-6.67, -1.23, 29.33], [-7.8, -3.3, 28.33], [-6.26, 0.28, 7.86], [-6.45, 2.39, 7.18], [-4.36, -0.59, 7.13], [-4.12, -2.85, 7.8], [-1.16, -0.8, 9.1], [-7.73, -3.11, 9.13], [-9.97, -0.04, 9.12], [-9.98, 2.29, 9.33], [-6.54, -0.06, 11.01], [-6.63, 2.45, 11.05], [-4.25, -0.77, 11.12], [-4.45, -3.06, 11.11], [-9.94, 0.07, 13.01], [-9.74, 2.35, 13.05], [-1.13, -0.66, 13.11], [-7.64, -3.16, 13.15], [-4.44, -0.79, 14.81], [-4.37, -3.07, 14.93], [-8.78, -6.19, 14.96], [-6.64, 2.34, 15.07], [-3.22, -0.04, 16.74], [-5.55, -3.79, 16.78], [-5.32, 5.48, 16.84], [-5.52, 3.2, 16.87], [-6.64, 0.07, 18.74], [-6.44, 2.35, 18.78], [-4.44, -0.66, 18.84], [-8.72, 3.09, 18.88], [-1.14, -0.79, 20.55], [-7.67, -3.07, 20.66], [-9.87, 0.06, 20.69], [-5.55, -3.91, 20.81], [-6.53, -0.04, 22.47], [-6.63, 2.46, 22.51], [-4.24, -0.77, 22.57], [-4.44, -3.05, 22.61], [-9.98, 0.02, 24.53], [-9.71, 2.27, 24.48], [-1.15, -0.62, 24.58], [-7.58, -3.16, 24.57], [-4.52, -0.94, 25.97], [-8.7, 3.03, 26.34], [-8.77, -6.08, 26.29], [-6.58, 2.33, 26.86], [-3.63, -0.64, 28.12], [-9.63, 2.37, 28.44], [-5.02, 5.64, 28.42], [-6.6, 3.17, 29.07], [-6.45, -1.65, 43.31], [-7.03, 3.86, 43.3], [-4.53, 2.67, 42.71], [-6.74, 1.11, 42.72], [-3.96, -0.48, 41.85], [-5.12, -3.55, 41.85], [-6.65, -1.37, 40.26], [-6.83, 3.59, 40.26], [-8.24, 0.89, 40.31], [-5.24, 1.33, 40.31], [-2.33, -0.45, 40.28], [-4.54, -2.02, 40.28], [-5.13, -3.54, 38.66], [-3.96, -0.49, 38.66], [-4.53, 2.67, 37.93], [-6.74, 1.11, 37.94], [-6.97, 3.79, 37.39], [-6.5, -1.57, 37.39], [-8.7, 1.55, 36.01], [-4.78, 0.66, 36.01], [-2.34, -0.45, 35.48], [-4.54, -2.02, 35.47], [-6.16, 2.66, 34.76], [-7.31, -0.42, 34.76], [-8.86, 1.75, 33.11], [-4.63, 0.48, 33.07], [-5.99, -2.23, 33.08], [-3.07, -1.74, 33.06], [-4.53, 2.68, 33.18], [-6.75, 1.11, 33.2], [-7.32, -0.43, 31.66], [-6.19, 2.64, 31.67], [-2.4, -0.33, 30.58], [-4.53, -2.02, 30.58], [-5.05, 0.84, 30.1], [-8.37, 1.54, 30.18], [-2.03, 1.48, 43.31], [-11.45, 0.74, 43.3], [-8.95, -0.45, 42.71], [-11.16, -2.02, 42.72], [-8.38, -3.6, 41.85], [-0.7, -0.42, 41.85], [-2.23, 1.75, 40.26], [-11.25, 0.47, 40.26], [-3.82, 4.01, 40.31], [-9.65, -1.8, 40.31], [-6.75, -3.58, 40.28], [-8.96, -5.14, 40.28], [-0.71, -0.41, 38.66], [-8.38, -3.61, 38.66], [-8.95, -0.45, 37.93], [-11.16, -2.01, 37.94], [-11.39, 0.67, 37.39], [-2.09, 1.55, 37.39], [-4.28, 4.68, 36.01], [-9.2, -2.46, 36.01], [-6.75, -3.58, 35.48], [-8.96, -5.14, 35.47], [-10.58, -0.48, 34.75], [-2.89, 2.7, 34.76], [-4.43, 4.88, 33.11], [-9.03, -2.67, 33.1], [-1.57, 0.88, 33.03], [-7.54, -4.95, 33.06], [-8.95, -0.46, 33.17], [-11.17, -2.01, 33.18], [-2.9, 2.73, 31.65], [-10.55, -0.53, 31.61], [-6.74, -3.58, 30.72], [-8.86, -5.25, 30.41], [-9.29, -2.49, 30.14], [-4.46, 4.32, 30.15]], "largest_force_eV_per_A": 0.043}, "notes_on_the_results": {"warnings": ["r²SCAN all but closes Cu₂SnS₃'s gap, so its edges are less sure.", "The Fermi level has reached r²SCAN's own conduction band, whose carriers hold it back, so the barriers are less sure. The edges are read just behind the relaxed atoms.", "A negative barrier's size isn't reliable, since the edges were corrected after the charge had settled, and the k-mesh misses the band's extremum. It means that there is little or no barrier, and that the other is about the gap.", "The joined cell has rearranged, moving an atom of S in Cu₂SnS₃ by 1.7 Å, and another search could end elsewhere.", "The crystals have begun to react or mix, and the values include that. These atoms have lost at least half of their shortest bonds to their own crystal, and are bonded to the other: 2 S of Cu₂SnS₃ (from Cu to Hf), 1 S of Cu₂SnS₃ (from Sn to Al) and 1 Cu of Cu₂SnS₃ (from S to Al)."]}, "run_times": ["structure search with the learned potential PET-MAD and D3 (168 atoms): 542 s on 16 vCPUs (AMD EPYC).", "r²SCAN+rVV10 potentials and edges of a bulk crystal in our DFT code (12 atoms): 27 s on 16 vCPUs (Intel Xeon).", "HSE06 band edges of a bulk crystal in our DFT code (12 atoms): 27 s on 16 vCPUs (AMD EPYC).", "r²SCAN+rVV10 relaxation of a slab in our DFT code, 5 runs (72 to 168 atoms): 108 to 785 s each on 16 vCPUs (AMD EPYC, Intel Xeon).", "r²SCAN+rVV10 single point of a slab in our DFT code, 2 runs (168 atoms): 376 to 517 s each on 60 vCPUs (AMD EPYC, Intel Xeon).", "r²SCAN+rVV10 single point of a slab in our DFT code, 3 runs (72 to 96 atoms): 122 to 150 s each on 16 vCPUs (AMD EPYC, Intel Xeon)."]}